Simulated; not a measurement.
{"reaction": "CoCl2 + HCOOH → Co(HCOO)Cl + HCl", "what": "Protolysis in the gas: the HCOO of HCOOH takes the place of Cl on Co, and that leaves with its H.", "abbreviations": {"HCOO": "formate"}, "about": "One reaction of two uncharged molecules in the gas. The first is a precursor for atomic layer or chemical vapour deposition, a fragment of one or the product of its earlier exchanges, and the other a co-reactant, etchant, by-product or radical that it may meet. Such reactions run where doses overlap, and are only analogues of those on a surface. The reaction was listed by rule, so the same pair may react faster in another way, and its molecules may never have been made. Each is taken as a monomer, though some, such as BH3 and many of Al's, dimerise. Formulas show which atoms are joined, and no multiple bonds.", "method": {"program": "PySCF 2.15.1, in Gaussian basis sets with density fitting. Elements beyond Kr have scalar-relativistic core potentials, and lighter ones no relativity.", "search": "The learned potential OrbMol-v2 searched each molecule's shapes, conformers and spins. It sought the path from random guesses with the bonds half made, and by drawing the free molecules together, and followed each saddle down on both sides. Isomers of one complex are taken to interconvert freely.", "structures": "The lowest few forms of each molecule and the lowest path's saddles were relaxed in ωB97X-D3(BJ), in def2-TZVP with def2-SVP on C and H. So were that path's intermediates, and the reactants' complex and the deepest one where the potential binds them by over 34 kJ/mol, in one whole spin. That functional also gave the harmonic vibrations (by finite differences), the dipoles, the Mayer bond orders and the Hirshfeld charges, whose free atoms are spherical, spin-restricted Hartree–Fock ones.", "energies": "Single points on those structures in def2-TZVPD, with no counterpoise correction. ωB97M-V is the main method, and each molecule has the spin that is lowest in it. Open shells are unrestricted, and so is a singlet saddle, pair's complex or molecule with a partly filled d shell, where ωB97X-D3(BJ) finds that lower. Those states were tested for stability only in that functional, from which the others start. The d⁰ molecules of Cr, Ru and Os were tested too, unless a doubt says otherwise, but are taken as open shells only where all four functionals prefer that by 8 kJ/mol or more, since exact exchange favours it. Other singlet molecules are restricted and untested. r²SCAN has no exact exchange, and usually puts barriers too low. Spin–orbit coupling is left out, but for the levels of free O, OH and halogen atoms, which are from separate first-order PBE0 runs in our DFT code.", "CCSD(T)": "On restricted Hartree–Fock orbitals with a frozen core, in def2-TZVPP, plus MP2's change on going to def2-QZVPP. It isn't extrapolated to a complete basis. Transition metals' outer s and p shells, and the d shells of Ga to Br and In to I, are correlated in these valence bases with no counterpoise correction, which overbinds their saddles and complexes (by up to 26 kJ/mol, or 39%, in a few tests in MP2).", "thermal_terms": "Ideal gases at 1 bar, of rigid rotors with unscaled harmonic vibrations, each in one conformer. The entropy of modes under about 100 cm⁻¹ is damped by Grimme's formula. All the methods share these terms.", "rates": "Transition-state theory from the free reactants over each saddle, with Eckart's tunnelling. That is in series with their meeting, as hard spheres 5 Å across, and with the products' parting, by detailed balance with such a meeting (or for a single product, with its falling apart at kT/h). They're forward rates, in the limit of high pressure, with any complex in a steady state. An error of 10 kJ/mol changes one eightfold at 300 °C. The shared entropies' error can be tenfold too, and isn't in the spread."}, "known_errors": ["Against measurements on small molecules, ωB97M-V missed three of our five marks. Its reaction enthalpies are off by 7 kJ/mol on average (8%) in 27 cases with no transition metal, which passed, and by 20 (24%) in 14 with one, which missed. Its 16 rates of abstraction are off threefold on average, which passed. Its 12 other rates are off twentyfold, and their changes between like cases by 106%, which missed. The worst are its only two of transition metals: Ti(NMe2)4 with NH3 is ten million times too slow, for no known reason, and Fe(CO)4 with H2, which changes spin, 20,000 times too fast. Its 20 activation energies are off by 7 kJ/mol (42%), which missed. In that order CCSD(T), which lacks that Ti case, is off by 6%, 16%, elevenfold, eightfold and 21%. Four more cases have no calculated rate. Nearly all the rates are of silanes and germanes, and none is of Mo, W, Ru, Rh or Ir, nor of an exchange between centres, a silylation, an addition to an oxo or a transfer of O.", "In 47 random cases with a rate, most of them small, a separate search from other random starts gave one over ten times higher in 1 (2%), by 300,000 times, and over ten times lower in 2.", "DFT refines only the potential's lowest saddle for a stage, unless that fails. "], "molecules": {"CoCl2": {"spin": "quartet", "reacting_bonds": ["Co–Cl 2.09 Å, order 1.13"], "charges_e": ["Co +0.44"], "dipole_D": 0.0, "symmetry_number": 2}, "HCOOH": {"spin": "singlet", "reacting_bonds": ["H–O 0.97 Å, order 0.95"], "dipole_D": 1.52, "symmetry_number": 1}, "Co(HCOO)Cl": {"spin": "quartet", "reacting_bonds": ["Co–O 2.03 Å, order 0.50; summed over that group's 2 donor atoms, 1.00"], "charges_e": ["Co +0.55"], "dipole_D": 3.04, "symmetry_number": 2}, "HCl": {"spin": "singlet", "reacting_bonds": ["H–Cl 1.28 Å, order 0.99"], "dipole_D": 1.26, "symmetry_number": 1}}, "reaction_enthalpy_at_298_K_kJ_mol": {"ωB97M-V": 3.1, "PW6B95-D3(BJ)": 0.1, "PBE0-D3(BJ)": 4.3, "r²SCAN-D4": 8.8, "range": "8.7 kJ/mol, of values near zero", "signs": "too near zero to tell"}, "of_which_zero_point_kJ_mol": -12.0, "reaction_entropy_at_298_K_J_mol_K": -10.5, "ωB97M-V_reaction_free_energy_at_1_bar_kJ_mol": {"100 °C": 7.0, "200 °C": 7.8, "300 °C": 8.5, "400 °C": 9.1}, "paths": [{"whole_spin": "quartet", "tries": 192, "path": "The lowest found. A lower one may exist.", "stages": [{"saddle_between": "the reactants' complex and the products' complex, by descents in DFT", "imaginary_mode_cm-1": "192i", "enthalpy_over_the_free_reactants_at_298_K_kJ_mol": {"ωB97M-V": -22.9, "PW6B95-D3(BJ)": -23.2, "PBE0-D3(BJ)": -26.0, "r²SCAN-D4": -31.4, "CCSD(T)": -28.1, "range": "8.5 kJ/mol, 32% of their mean size", "signs": "agree"}, "of_which_zero_point_kJ_mol": -8.3, "entropy_at_298_K_J_mol_K": -144.4, "parting": ["Co–Cl 2.43 Å, order 0.44", "H–O 1.60 Å, order 0.12"], "forming": ["Co–O 1.95 Å, order 0.54; summed over that group's 2 donor atoms, 0.73", "H–Cl 1.35 Å, order 0.80"], "charge_on_the_first_reactants_atoms_e": 0.12, "spin_on_them": 2.9, "structure_Å": "Co 0.00 0.00 0.00; Cl -1.42 0.79 -1.81; Cl 1.98 0.77 -0.03; O -1.19 -1.20 0.98; C -1.44 -2.07 0.09; H -2.03 -2.96 0.39; O -1.04 -1.95 -1.09; H -1.43 -0.57 -1.79"}], "lowest_complexes_found": [{"what": "the reactants' complex", "enthalpy_over_the_free_reactants_at_298_K_kJ_mol": {"ωB97M-V": -100.4, "PW6B95-D3(BJ)": -97.9, "PBE0-D3(BJ)": -104.4, "r²SCAN-D4": -105.1, "range": "7.2 kJ/mol, 7% of their mean size", "signs": "agree"}, "entropy_at_298_K_J_mol_K": -135.1, "parting": ["Co–Cl 2.21 Å, order 0.79", "H–O 1.01 Å, order 0.85"], "forming": ["Co–O 2.03 Å, order 0.36", "H–Cl 2.01 Å, order 0.19"], "charge_on_the_first_reactants_atoms_e": -0.15, "spin_on_them": 2.94}]}], "rates": {"°C": [100, 200, 300, 400], "log10_rate_constant_cm3_per_molecule_and_s": {"ωB97M-V": [-10.9, -11.3, -11.6, -11.7], "PW6B95-D3(BJ)": [-10.8, -11.2, -11.5, -11.7], "PBE0-D3(BJ)": [-10.8, -11.0, -11.3, -11.5], "r²SCAN-D4": [-11.2, -11.0, -11.0, -11.1], "range": [0.4, 0.3, 0.6, 0.6]}, "ωB97M-V_log10_chance_per_collision": [-1.5, -1.9, -2.2, -2.4], "ωB97M-V_limited_at_300_°C_by": "a saddle", "ωB97M-V_tunnelling_factor_at_the_highest_saddle": [1.0, 1.0, 1.0, 1.0]}, "doubts": ["Some of these results are doubtful; see the notes after them."], "notes_on_the_results": {"doubts": ["Its highest saddle lies below the free reactants in electronic energy, where transition-state theory overstates the rate. No barrier was sought on the way into the complex before it."]}, "run_times": ["search over shapes, conformers and spins, with the learned potential OrbMol-v2, 4 runs (2 to 6 atoms): 10 to 21 s each on 4 vCPUs (AMD EPYC, Intel Xeon).", "ωB97X-D3(BJ) relaxations and vibrations, and single points in four functionals, in PySCF, 2 runs (3 to 6 atoms): 1,022 to 1,782 s each on 16 vCPUs (AMD EPYC).", "ωB97X-D3(BJ) relaxations and vibrations, and single points in four functionals, in PySCF, 2 runs (2 to 5 atoms): 8 to 63 s each on 4 vCPUs (AMD EPYC).", "search for a reaction's path, with the learned potential OrbMol-v2, 2 runs (8 atoms): 148 to 215 s each on 16 vCPUs (AMD EPYC, Intel Xeon).", "ωB97X-D3(BJ) saddle search and vibrations, and single points in four functionals, in PySCF (8 atoms): 3,252 s on 8 vCPUs (Intel Xeon).", "ωB97X-D3(BJ) relaxation of a complex, its vibrations, and single points in four functionals, in PySCF (8 atoms): 2,156 s on 8 vCPUs (Intel Xeon).", "CCSD(T) in a triple-zeta basis, and MP2 in that and a quadruple-zeta one, in PySCF, 2 runs (6 to 8 atoms): 122 to 10,391 s each on 16 vCPUs (AMD EPYC).", "CCSD(T) in a triple-zeta basis, and MP2 in that and a quadruple-zeta one, in PySCF (3 atoms): 379 s on 8 vCPUs (AMD EPYC).", "CCSD(T) in a triple-zeta basis, and MP2 in that and a quadruple-zeta one, in PySCF, 2 runs (2 to 5 atoms): 4 to 26 s each on 4 vCPUs (AMD EPYC)."]}